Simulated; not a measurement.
{"formula": "Sc2HfC2", "space_group": "R-3m", "property": "plasma frequency and Fermi velocity", "method": {"name": "r²SCAN", "program": "The DFT code and BoltzTraP2 26.3.1", "known_error": "In our tests on 28 metals, its plasma frequencies missed the measured ones by 13% in the median and were mostly too high, most of all in the magnets Fe and FeSn, at 1.7 and 2.6 times the measured."}, "notes": ["BoltzTraP2 interpolated the bands from 765 irreducible k-points. The sums over the Fermi surface are at 300 K, without spin–orbit coupling. The plasma frequency is Drude's, unscreened. All electrons are taken to have one mean free path λ, which isn't calculated. Correlations that make electrons heavier are left out."], "structure": {"cell": {"a": 3.305, "c": 25.206}, "sites": [["Sc", "6c", 0, 0, 0.2324], ["Hf", "3a", 0, 0, 0], ["C", "6c", 0, 0, 0.3877]], "relaxed_in": "r²SCAN", "starting_structure": "a guess, made by putting other elements into another crystal's structure, and relaxing or resizing it with learned potentials"}, "values": {"plasma_frequency_eV": 3.35, "rms_fermi_velocity_1e5_m_per_s": 4.15, "resistivity_times_mean_free_path_1e-16_ohm_m2": 18.5, "lowest_plasma_frequency_eV": 1.27, "highest_plasma_frequency_eV": 4.01, "resistivity_times_mean_free_path_along_best_axis_1e-16_ohm_m2": 13.0, "resistivity_times_mean_free_path_along_worst_axis_1e-16_ohm_m2": 135}, "ground_state": {"method": "r²SCAN", "program": "dft", "energy_above_hull_meV_per_atom": 7, "magnetic_order": "none"}, "notes_on_the_results": {"notes": ["The plasma frequency is 4.01 eV in the ab plane and 1.27 along c, with a root mean square of 3.35. On their own k-mesh, these sums have 0.40 states per eV and atom at the Fermi level.", "The resistivity times λ is 13.0 × 10⁻¹⁶ Ω m² in the ab plane and 135 along c, with a harmonic mean of 18.5."]}, "run_times": {"this_property": ["r²SCAN single point with band energies, 4 runs (5 atoms, 675 k-points): from 9 s (bands at 111 k-points) to 16 s (bands at 320 k-points) on 4 vCPUs (AMD EPYC), summing to 53 s.", "r²SCAN single point with band energies (5 atoms, 675 k-points, bands at 765 k-points): 9 s on 16 vCPUs (AMD EPYC).", "BoltzTraP2, band interpolation and Boltzmann transport, 3 runs (5 atoms, 2 bands): from 3 s (111 irreducible k-points) to 6 s (765 irreducible k-points) on 4 vCPUs (AMD EPYC), summing to 12 s.", "Together these used 6.7 vCPU-minutes."]}}